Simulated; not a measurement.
{"material": "Pm-3n Mo₃Si(111) on R-3m Ge₄As₂Te₇(0001)", "family": "metals on semiconductors and insulators", "design": {"substrate": "Ge4As2Te7", "film": "Mo3Si", "fit": 1}, "method": "One abrupt interface between two stoichiometric slabs in vacuum, at 0 K, with the film strained to the substrate. Indices are on the axes of each space group's standard setting. Each crystal was relaxed beforehand in r²SCAN+rVV10 in VASP. The learned potential PET-MAD ranked its faces and endings, and with D3 chose the arrangement, and but for magnetic metals and some other magnets set the film's thinning and inner displacements and each slab's far face, which DFT holds as they are. r²SCAN+rVV10 in our DFT code (PAW, 480 eV, dipole correction) relaxed up to 6 Å on each side of the interface, and the same atoms of each slab alone, for up to three pairs of endings. The values are those of the pair with the highest work of separation less the cost of its two cuts, which is the potential's. Band edges are those of the unstrained bulk crystals in HSE06, plus any spin–orbit shift, lined up by the atoms' potentials in each slab's middle, and followed to the interface along any field there. The spin–orbit shifts of Ge₄As₂Te₇ are HSE06's own, on that build. They're how far the whole zone's edges move, against the mean potential, when the coupling is turned on.", "check_against_measurements": {"summary": "The barriers were compared with published measurements on 249 pairs, whatever face was measured and with a pair's two barriers related by its measured gap, and were 0.45 eV off for electrons and 0.53 for holes (root mean square), with the largest misses on wide gaps. Their differences between two substrates under one metal beat predicting none, though for electrons only narrowly without the gaps of over 5 eV, but those between two metals on one substrate didn't: they were 0.44 eV off against 0.38, though 70% of those measured at 0.2 eV or more had the right sign. The works were compared with those of 62 pairs, mostly from liquid drops on ceramics or glass and then raised by 28% (the median by which the solid metals' calculated surface energies exceed their liquids' measured surface tensions), and were 0.76 J/m² too high on average, most of all on nitrides, SiC and diamond, and their differences were worse than predicting none (1.04 against 0.54 J/m²). The dipole is unchecked. Where two metals' barriers were calculated to differ by 0.65 eV or more, the measured difference was typically a third of that, so a ranking of metals is the calculation's, and may not hold in real contacts. The 25 electron barriers that were calculated at 0.6 eV or less, with 1.5 eV or more for holes, were 0.5 eV too low on average. About a fifth of the library was added after this comparison: most of its magnets, ordered alloys and semimetals, every crystal of over 24 atoms, and those with Pr, Nd or a noble gas. Eleven electron barriers with those metals, seven of them Cr's, were then 0.77 eV off, or 0.43 without Cr on BN, which was 2.2 eV too low. Three more were stopped unfinished.", "properties": {"electron barrier": {"bar": "missed, with an error in a change of substrate of 0.63 eV, against a bar of 0.40 and 1.31 for predicting no change", "least_change_taken_as_resolved": "0.65 eV"}, "hole barrier": {"bar": "missed, with an error in a change of substrate of 0.80 eV, against a bar of 0.40 and 1.71 for predicting no change", "least_change_taken_as_resolved": "0.8 eV"}}, "failed": {"a barrier's change between two metals on one substrate": "an error of 0.44 eV, against a bar of 0.40 and 0.38 for predicting no change", "work of separation": "an error in a change of 1.04 J/m², against a bar of 0.45 and 0.54 for predicting no change"}}, "known_limit": "Against measurements of liquid metals on crystals with a gap, this method's works of separation did worse than predicting no change. They are those of ideal, clean faces, and can be many times the measured ones, above all on diamond, SiC and nitrides. Our DFT code often warns that a k-mesh, which is shifted off Γ, lacks the crystal's symmetry. For 107 bulk crystals with that warning, the HSE06 gaps were within 0.1 eV of VASP's. Its effect on the slabs is untested.", "warnings": ["Nothing tests how far the two crystals would react in time, or whether this interface could be grown. Other faces, endings or oxygen contents can give very different values."], "caution": "Some of these results are doubtful; see the notes after them.", "substrate": {"formula": "Ge4As2Te7", "space_group": "R-3m", "lattice_lengths_A": [4.142, 4.142, 70.963], "face": "(0001)", "cells_in_the_ending": 1, "outer_planes_before_relaxing": "Te, As at 1.5 Å", "on_the_relaxed_bare_face": "each element's outermost atom lies at a depth of 0.0 Å for Te, 1.5 Å for As and 5.0 Å for Ge", "hse06_gap_eV": 0.12, "r2scan_rvv10_gap_without_spin_orbit_coupling_eV": 0.11, "spin_orbit_coupling_included": true, "bare_ionisation_energy_eV": 4.47, "bare_electron_affinity_eV": 4.35}, "film": {"formula": "Mo3Si", "space_group": "Pm-3n", "lattice_lengths_A": [4.884, 4.884, 4.884], "face": "(111)", "cells_in_the_ending": 1, "outer_planes_before_relaxing": "Mo₃, Si at 0.7 Å, Mo₃ at 1.4 Å, Si at 2.1 Å", "on_the_relaxed_bare_face": "each element's outermost atom lies at a depth of 0.0 Å for Mo and 0.4 Å for Si", "note": "The lattice lengths are the unstrained crystal's, and the bare levels the strained film's.", "bare_work_function_eV": 4.05}, "fit": "1 cell of Mo₃Si(111) on 3 of Ge₄As₂Te₇(0001), with [1-10] along [10-10], in 44.6 Å² and 75 atoms; the film is strained by +3.9% and +3.9% in the plane and −2.6% along its normal", "values": {"electron_barrier_eV": 0.18, "hole_barrier_eV": -0.06, "work_of_separation_J_per_m2": 2.73, "shortest_distance_across_A": 2.58, "interface_dipole_eV": -0.49}, "standard_errors": {"electron_barrier_eV": 0.2, "hole_barrier_eV": 0.2, "interface_dipole_eV": 0.2}, "definitions": {"electron_barrier_eV": "The substrate's conduction edge less the Fermi level.", "hole_barrier_eV": "The Fermi level less the substrate's valence edge.", "work_of_separation_J_per_m2": "The energy to part the interface into two relaxed slabs, with the film still strained.", "shortest_distance_across_A": "The shortest distance between an atom of the substrate and one of the film.", "interface_dipole_eV": "How far joining raises the film's levels against the substrate's, from where a common vacuum level puts them.", "standard_errors": "Rough allowances for tied endings, a field in a slab, charge in r²SCAN's bands or a semimetal's gap on the k-mesh. They aren't statistical, and leave out the method's own error."}, "search": ["the learned potential PET-MAD, with D3's dispersion, relaxed 32 placings of 2 pairs of endings, and has a work of separation of 2.82 J/m² for this one", "Ge₄As₂Te₇ ends, before relaxing and in one cell of its face, in Te, As at 1.5 Å", "Mo₃Si ends, before relaxing and in one cell of its face, in Mo₃, Si at 0.7 Å, Mo₃ at 1.4 Å, Si at 2.1 Å"], "other_endings": ["in the same DFT with Mo₃Si ending in Si, Mo₃ at 0.7 Å, Si at 1.4 Å, Mo₃ at 2.1 Å, which ranks 1.11 J/m² behind: electron barrier −0.08 eV, hole barrier 0.21 eV, dipole +0.03 eV and work of separation 1.61 J/m², with a bare work function of 4.30 eV for Mo₃Si and Mo–As nearest across (its joined cell's furthest atom, of As, moved 1.87 Å; less sure, for a negative barrier, a rearranged joined cell and the start of a reaction or of mixing)"], "bonding": "shortest distance across 2.58 Å (Mo–As, the film's atom first); contacts within 1.17 times their covalent radii and 0.7 Å of both atoms' shortest: Mo–As 6.7 per nm² at 2.58–2.59 Å, Mo–Te 20.2 per nm² at 2.71–2.86 Å", "structure": {"cell_A": [[0.0, 7.175, 0.0], [-6.213, -3.587, 0.0], [0.0, 0.0, 48.0]], "symbols": "Te As Te Ge Te Ge Te Ge Te Ge Te As Te Te As Te Ge Te Ge Te Ge Te Ge Te As Te Te As Te Ge Te Ge Te Ge Te Ge Te As Te Si Mo Mo Mo Si Mo Mo Mo Si Mo Mo Mo Si Mo Mo Mo Si Mo Mo Mo Si Mo Mo Mo Si Mo Mo Mo Si Mo Mo Mo Si Mo Mo Mo", "substrate_atoms": 39, "positions_from_the_learned_potential_A": [[-6.21, -3.59, 7.18], [-4.14, 2.39, 8.72], [-2.07, 1.2, 10.56], [-4.14, 0.0, 12.22], [-4.14, 2.39, 14.02], [-2.07, 1.2, 15.73], [-4.14, 0.0, 17.49], [-4.14, 2.39, 19.25], [-2.07, 1.2, 20.96], [-2.07, 3.59, 22.76], [-4.14, 2.4, 24.44], [-2.08, 1.18, 25.92], [-0.55, 6.82, 28.06], [-2.07, 3.59, 7.18], [-6.21, -1.2, 8.72], [-4.14, 4.78, 10.56], [-6.21, -3.59, 12.22], [-6.21, -1.2, 14.02], [-4.14, -2.39, 15.73], [0.0, 0.0, 17.49], [-6.21, -1.2, 19.25], [-4.14, 4.78, 20.96], [-4.14, -0.0, 22.76], [-0.0, 2.38, 24.44], [-4.15, 4.77, 27.56], [-1.5, 3.29, 28.06], [-4.14, 0.0, 7.18], [-2.07, 5.98, 8.72], [-6.21, 1.2, 10.56], [-2.07, 3.59, 12.22], [-2.07, -1.2, 14.02], [0.0, 4.78, 15.73], [-2.07, 3.59, 17.49], [-2.07, 5.98, 19.25], [-0.0, 4.78, 20.96], [-0.0, 7.17, 22.76], [-2.09, -1.19, 24.44], [-0.0, 4.78, 26.07], [-4.17, 0.64, 28.05], [-0.01, 4.78, 40.82], [-0.49, 1.97, 40.2], [-3.54, 2.17, 40.19], [-2.21, -0.57, 40.2], [-4.15, -2.4, 39.62], [-1.55, 3.79, 39.04], [-4.59, 0.34, 39.04], [-0.09, 6.61, 39.04], [-2.08, 1.19, 38.26], [-2.6, 5.67, 37.65], [-5.69, -1.5, 37.65], [-4.15, 2.99, 37.65], [-0.01, 4.78, 36.99], [-3.63, 0.28, 36.27], [-0.52, 0.3, 36.27], [-2.09, 2.99, 36.27], [-4.15, 4.78, 35.59], [-4.67, 2.08, 34.9], [-1.56, 5.67, 34.9], [-0.01, 2.99, 34.9], [-2.08, 1.19, 34.23], [-5.7, 3.89, 33.53], [-2.6, 3.88, 33.53], [-4.15, -0.61, 33.53], [-0.01, 4.78, 32.83], [-0.53, 2.12, 32.19], [-3.66, 2.07, 32.19], [-2.05, -0.62, 32.19], [-4.15, 4.78, 31.48], [-1.61, 3.96, 30.83], [-4.71, 0.21, 30.83], [-6.13, 2.99, 30.83], [-2.08, 1.19, 30.32], [-2.73, -1.34, 29.45], [-5.77, -1.7, 29.45], [-3.94, 3.02, 29.45]], "relaxed_positions_A": [[-6.21, -3.59, 7.18], [-4.14, 2.39, 8.72], [-2.07, 1.2, 10.56], [-4.14, 0.0, 12.22], [-4.14, 2.39, 14.02], [-2.07, 1.2, 15.73], [-4.14, 0.0, 17.49], [-4.14, 2.39, 19.25], [-2.07, 1.2, 20.96], [-2.07, 3.59, 22.76], [-4.11, 2.42, 24.42], [-2.07, 1.19, 25.79], [-0.64, 6.77, 28.07], [-2.07, 3.59, 7.18], [-6.21, -1.2, 8.72], [-4.14, 4.78, 10.56], [-6.21, -3.59, 12.22], [-6.21, -1.2, 14.02], [-4.14, -2.39, 15.73], [0.0, 0.0, 17.49], [-6.21, -1.2, 19.25], [-4.14, 4.78, 20.96], [-4.14, 0.0, 22.76], [0.01, 2.35, 24.42], [-4.14, 4.77, 27.58], [-1.41, 3.23, 28.07], [-4.14, 0.0, 7.18], [-2.07, 5.98, 8.72], [-6.21, 1.2, 10.56], [-2.07, 3.59, 12.22], [-2.07, -1.2, 14.02], [0.0, 4.78, 15.73], [-2.07, 3.59, 17.49], [-2.07, 5.98, 19.25], [0.0, 4.78, 20.96], [0.0, 7.17, 22.76], [-2.12, -1.18, 24.42], [-0.0, 4.78, 26.23], [-4.17, 0.75, 28.07], [-0.0, 4.78, 40.84], [-0.48, 1.97, 40.22], [-3.53, 2.17, 40.22], [-2.2, -0.57, 40.23], [-4.14, -2.39, 39.65], [-1.55, 3.79, 39.07], [-4.58, 0.34, 39.07], [-0.09, 6.62, 39.07], [-2.07, 1.19, 38.29], [-2.59, 5.67, 37.67], [-5.69, -1.5, 37.67], [-4.15, 2.99, 37.68], [-0.0, 4.78, 37.01], [-3.62, 0.28, 36.3], [-0.51, 0.3, 36.3], [-2.08, 2.99, 36.3], [-4.14, 4.78, 35.62], [-4.67, 2.08, 34.93], [-1.55, 5.67, 34.93], [-0.0, 2.99, 34.93], [-2.07, 1.19, 34.26], [-5.69, 3.88, 33.58], [-2.6, 3.89, 33.58], [-4.15, -0.61, 33.58], [-0.0, 4.78, 32.84], [-0.53, 2.11, 32.23], [-3.64, 2.08, 32.23], [-2.05, -0.61, 32.23], [-4.15, 4.78, 31.54], [-1.6, 3.95, 30.83], [-4.7, 0.22, 30.83], [-6.13, 2.99, 30.83], [-2.07, 1.2, 30.35], [-2.78, -1.3, 29.49], [-5.77, -1.77, 29.48], [-3.88, 3.05, 29.48]], "largest_force_eV_per_A": 0.041}, "notes_on_the_results": {"warnings": ["Spin–orbit coupling may close or invert Ge₄As₂Te₇'s gap, so its edges may be out by a few tenths of an eV.", "The Fermi level has reached r²SCAN's own valence band, whose carriers hold it back, so the barriers are less sure. The edges are read just behind the relaxed atoms.", "A negative barrier's size isn't reliable, since the edges were corrected after the charge had settled, and the k-mesh misses the band's extremum. It means that there is little or no barrier, and that the other is about the gap.", "The joined cell has rearranged, moving an atom of As in Ge₄As₂Te₇ by 1.3 Å, and another search could end elsewhere.", "The crystals have begun to react or mix, and the values include that. These atoms have lost at least half of their shortest bonds to their own crystal, and are bonded to the other: 1 As of Ge₄As₂Te₇ (from Te to Mo).", "The comparison with measurements had no search of the whole zone, and took every spin–orbit shift from r²SCAN, so it doesn't test how the edges of Ge₄As₂Te₇ are found here."]}, "run_times": ["structure search with the learned potential PET-MAD and D3 (75 atoms): 138 s on 16 vCPUs (Intel Xeon).", "r²SCAN+rVV10 potentials and edges of a bulk crystal in our DFT code (13 atoms): 8 s on 16 vCPUs (AMD EPYC).", "HSE06 band edges of a bulk crystal in our DFT code (13 atoms): 43 s on 16 vCPUs (AMD EPYC).", "r²SCAN+rVV10 relaxation of a slab in our DFT code, 5 runs (36 to 75 atoms): 62 to 339 s each on 16 vCPUs (AMD EPYC, Intel Xeon).", "r²SCAN+rVV10 single point of a slab in our DFT code, 5 runs (36 to 75 atoms): 47 to 320 s each on 16 vCPUs (AMD EPYC, Intel Xeon).", "HSE06 band edges of Ge₄As₂Te₇, at listed points and over the zone, in our DFT code (13 atoms): 103 s on 16 vCPUs (AMD EPYC).", "HSE06 band edges of Ge₄As₂Te₇ over the zone, without and with spin–orbit coupling, each started from r²SCAN, in our DFT code (13 atoms): 436 s on 16 vCPUs (Intel Xeon)."]}